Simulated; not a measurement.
{"formula": "La10ZnSi5", "space_group": "Fmm2", "property": "magnetic ground state among collinear orders", "method": {"name": "r²SCAN", "program": "dft", "known_error": "On metals with no moment on V to Ni or in an f shell in our tests, it told rightly whether a magnet has a net moment or is an antiferromagnet in 4 of 7, gave moments to 7 of 18 that have no magnetic order, and made weak magnets' moments several times too large. Its competing phases and elements may have used any of our builds. Put on one zero, their energies agreed within 0.13 meV per atom in nine of ten, but about one magnetic run in fifty ended in another state."}, "notes": ["The moments are spins alone, and a site's is that within a sphere whose radius is about 0.4 of its atom's shortest bond.", "A label such as La3 counts that element's sites, in the structure's order.", "The polarisation is averaged over about 0.1 eV.", "r²SCAN can give a metal moments that are too large, or that the real one lacks, and can choose the wrong order."], "caution": "Some of these results are doubtful; see the notes after them.", "structure": {"cell": {"a": 11.326, "b": 14.063, "c": 11.444}, "sites": [["La", "8c", 0, 0.1497, 0], ["La", "8c", 0, 0.1503, 0.3459], ["La", "8d", 0.2547, 0, 0.9249], ["La", "16e", 0.1809, 0.1477, 0.6786], ["Zn", "4a", 0, 0, 0.5668], ["Si", "4a", 0, 0, 0.7935], ["Si", "8b", 0.25, 0.25, 0.4263], ["Si", "8d", 0.1111, 0, 0.1728]], "relaxed_in": "r²SCAN", "starting_structure": "a guess, made by putting other elements into another crystal's structure, and relaxing or resizing it with learned potentials"}, "values": {"magnetic_order": "ferromagnetic", "kind_of_order_is_decided_in_this_method": false, "net_moment_μB_per_formula_unit": 1.04, "magnetisation_T": 0.027, "site_moments_μB": {"La3": 0.3, "Si2": -0.04}, "spin_polarisation_at_fermi_level_percent": 41, "list_of_orders": [{"order": "parallel spins", "energy_meV_per_magnetic_atom": 0}, {"order": "spins opposed in none of the La2–La3 pairs at 3.61 Å, none of the La3–La3 pairs at 5.56 Å, none at 5.72 Å and all of the La2–La3 pairs at 5.77 Å", "energy_meV_per_magnetic_atom": 7.0}, {"order": "spins opposed in half of the La2–La3 pairs at 3.61 Å, all of the La3–La3 pairs at 5.56 Å, half at 5.72 Å and none of the La2–La3 pairs at 5.77 Å", "energy_meV_per_magnetic_atom": 18.8}]}, "ground_state": {"method": "r²SCAN", "program": "dft", "energy_above_hull_meV_per_atom": 9}, "notes_on_the_results": {"notes": ["By their coarse meshes of k-points, the list's energies can be several meV off.", "The magnetic order is undecided, since the lowest states are too close to rank with confidence. One of them has opposed spins and no net moment, and the values are for another.", "This is the lowest state found from 11 collinear starts. The list's distances and energies, per magnetic atom, are from rougher runs with fewer k-points, on the structure relaxed from parallel spins. With the two compared states relaxed and with the full k-points, the best other state lies 1.9 meV per magnetic atom higher. The list leaves out further states, from +34 up. The atoms that count as magnetic here are 1/5 of the La."]}}